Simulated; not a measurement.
{"property": "how strain changes a point defect's energies", "host": "bixbyite In2O3", "formula": "In2O3", "defect": "Mg on a site of In paired with Zr on a site of In", "symbol": "Mg_In–Zr_In", "method": "Plane-wave PAW DFT, in a supercell of 160 sites with one k-point away from Γ, Gaussian smearing of 0.01 eV and no symmetry, at 0 K and without vibrations, dispersion or spin–orbit coupling. Each charge starts from its own lowest site, structure and spin, which a search of many sites, rebonded shapes and random moves had found in r²SCAN and HSE06, without strain and with an older build. HSE06 relaxed the atoms to 0.005 eV/Å without strain, and to 0.01 at each strain of the series. DD-r²SCAN, r²SCAN and HSEsol each moved the atoms again, without strain. Each method has its own lattice and elastic constants, and its cutoff's middle is 510 eV in HSE06, 570 eV in DD-r²SCAN, 570 eV in r²SCAN and 570 eV in HSEsol. DD-r²SCAN is a dielectric-dependent global hybrid on r²SCAN, whose 23.2% of exact exchange is the inverse of r²SCAN's optical permittivity. Each relaxed cell was searched for lower electronic states, with an open shell's net spin held. A strained one starts from the unstrained structure and magnetic order, so another form may come lower under strain. Dipoles come from the stress less the perfect supercell's, averaged over the defect's own symmetry. Charged formation energies have Kumagai and Oba's correction, with r²SCAN's static permittivity and its slope in the strain. Their dipoles take the band edge's own slope, in place of the program's estimated offset.", "known_error": "Against measurements, and as a share of their mean size, HSE06 missed the volumes of 12 dopants in Si, Ge, GaAs and diamond by 20% on average, the pressure shifts of 16 levels in Si, Ge, GaAs and InP by 19%, and the traceless dipoles of 6 defects in Si and diamond by 26%, with every clear sign right. Most of those levels' shifts are largely the band's own. No other host was checked, and so no oxide or nitride.", "definitions": "Strain and stress are positive in tension. The conventional cell's a lies along x and its b in the plane of x and y, and tensors are listed as xx, yy, zz, yz, xz and xy. The elastic dipole is minus the formation energy's slope in the strain, with the atoms' chemical potentials fixed. The relaxation volume is that energy's slope in the pressure, where 1 Å³ is 6.24 meV/GPa. It's the crystal's change of volume at a fixed number of sites. An atom's listed neighbours are only its nearest, and may leave out bonds that are over about a tenth longer. A charged defect's values depend on where its electrons go, and have the Fermi level tied to the valence band's top unless they name the conduction band. Where a strain splits either edge, dipoles and slopes take its mean, while the series takes the highest valence state and the lowest conduction one. Under biaxial strain the crystal is a film on the named plane with a free face, and under uniaxial stress a bar along the named direction with free sides, both by linear elasticity. Slopes are for the printed orientation under each equivalent plane or direction. The series takes at each sign the one that lowers the energy most, as if the defect could turn. Each charge is oriented and turned by itself, so the difference of two charges' printed slopes needn't be a level's. The values hold only for the printed form and its copies under the host's symmetry. Any form on an unlike site or along an unlike bond wasn't strained, though it can lie close in energy and have slopes of the other sign.", "notes": ["All the methods share a supercell and k-point that needn't have the host's symmetry. Where an unpaired electron has nearly equal orbitals to choose from, that can pick one or turn the dipole.", "r²SCAN has no value for the charge +1, since its spin was shared out differently."], "host_crystal": {"space_group": "Ia-3", "a_b_c_Å": {"HSE06": [10.139, 10.139, 10.139], "DD-r²SCAN": [10.079, 10.079, 10.079], "r²SCAN": [10.157, 10.157, 10.157], "HSEsol": [10.058, 10.058, 10.058]}, "volume_per_atom_Å3": {"HSE06": 13.03, "DD-r²SCAN": 12.8, "r²SCAN": 13.1, "HSEsol": 12.72}, "bulk_modulus_GPa": {"HSE06": 171, "DD-r²SCAN": 186, "r²SCAN": 169, "HSEsol": 183}, "elastic_constants_in_HSE06_GPa": {"C11": 260, "C12": 127, "C44": 67}, "band_gap_eV": {"HSE06": 2.64, "DD-r²SCAN": 3.67, "r²SCAN": 1.67, "HSEsol": 2.68}, "gap_under_pressure_meV_per_GPa": {"HSE06": 37.1, "DD-r²SCAN": 35.6, "r²SCAN": 33.7, "HSEsol": 34.7}, "dipole_to_add_per_unit_charge_for_the_conduction_band_in_HSE06_eV": [6.3, 6.3, 6.3, 0.0, 0.0, 0.0]}, "states": [{"charge": 1, "net_spin_μB": 1, "structure_in_HSE06": {"point_group_within_0.04_Å": "1", "in_words": "One Zr has 6 O at 2.05 to 2.19 Å, and lies on a site of In, which in the perfect crystal has 6 neighbours at a mean 2.19 Å. One Mg has 6 O at 2.11 to 2.19 Å, and lies on a site of In, which in the perfect crystal has 6 neighbours at a mean 2.18 Å. The largest moments, in μB, are 0.73 on O.", "nearest_atoms_Å": ["Zr -1.07 1.22 0.03", "Mg 1.07 -1.22 -0.03", "O -0.38 -0.23 1.29", "O -2.61 0.19 -0.88", "O -2.60 2.33 0.95", "O 2.49 -2.25 -1.21", "O 0.10 0.09 -1.37", "O -0.38 2.77 -1.25", "O -0.24 -2.66 -0.91", "O 2.41 0.13 0.98", "O 1.88 -2.48 1.56", "O 0.10 2.44 1.43"]}, "Bader_charges_and_volumes_in_HSE06": "Zr +2.71 e and 10.4 Å³; Mg +1.76 e and 5.0 Å³; the perfect host's In +1.97 e and 12.1 Å³; the perfect host's O -1.32 e and 13.6 Å³", "elastic_dipole_eV": {"HSE06": [-4.9, -2.1, -5.7, 0.9, 0.5, 0.1], "DD-r²SCAN": [-4.3, -1.8, -5.0, 0.9, 0.2, 0.1], "HSEsol": [-5.1, -1.9, -6.3, 0.7, 0.9, 0.1]}, "relaxation_volume_Å3": {"HSE06": -4.0, "DD-r²SCAN": -3.2, "HSEsol": -3.9}, "relaxation_volume_with_the_Fermi_level_at_the_conduction_band_Å3": {"HSE06": 2.0, "DD-r²SCAN": 2.5, "HSEsol": 1.7}, "slopes_of_the_formation_energy": {"meV_per_%_of_biaxial_strain": {"(0 0 1)": {"HSE06": 13, "DD-r²SCAN": 11, "HSEsol": 7}, "(0 1 0)": {"HSE06": 86, "DD-r²SCAN": 75, "HSEsol": 95}, "(1 0 0)": {"HSE06": 30, "DD-r²SCAN": 25, "HSEsol": 30}}, "meV_per_%_of_strain_under_uniaxial_stress": {"[1 1 0]": {"HSE06": 3, "DD-r²SCAN": 2, "HSEsol": 0}, "[1 -1 0]": {"HSE06": 6, "DD-r²SCAN": 5, "HSEsol": 4}, "[1 0 -1]": {"HSE06": 36, "DD-r²SCAN": 28, "HSEsol": 44}, "[1 0 1], [0 1 -1]": {"HSE06": 22, "DD-r²SCAN": 22, "HSEsol": 20}, "[0 1 1]": {"HSE06": -1, "DD-r²SCAN": -4, "HSEsol": 1}}}}, {"charge": 0, "net_spin_μB": 0, "structure_in_HSE06": {"point_group_within_0.1_Å": "1", "in_words": "One Zr has 6 O at 2.05 to 2.19 Å, and lies on a site of In, which in the perfect crystal has 6 neighbours at a mean 2.19 Å. One Mg has 6 O at 2.12 to 2.25 Å, and lies on a site of In, which in the perfect crystal has 6 neighbours at a mean 2.18 Å.", "nearest_atoms_Å": ["Zr -1.09 1.25 0.01", "Mg 1.09 -1.25 -0.01", "O -0.42 -0.20 1.28", "O -2.64 0.23 -0.90", "O -2.63 2.38 0.92", "O 2.46 -2.17 -1.33", "O 0.07 0.14 -1.39", "O 2.00 -2.56 1.40", "O -0.28 -2.61 -0.94", "O -0.41 2.82 -1.27", "O 2.37 0.18 0.95", "O 0.07 2.48 1.41"]}, "Bader_charges_and_volumes_in_HSE06": "Zr +2.71 e and 10.4 Å³; Mg +1.76 e and 5.1 Å³", "elastic_dipole_eV": {"HSE06": [-5.7, -5.5, -6.1, 0.2, -0.2, 0.3], "DD-r²SCAN": [-5.5, -5.3, -5.9, 0.2, -0.3, 0.4], "r²SCAN": [-5.7, -5.6, -6.2, 0.3, -0.2, 0.4], "HSEsol": [-5.6, -5.4, -6.1, 0.2, -0.2, 0.4]}, "relaxation_volume_Å3": {"HSE06": -5.4, "DD-r²SCAN": -4.8, "r²SCAN": -5.5, "HSEsol": -5.0}, "slopes_of_the_formation_energy": {"meV_per_%_of_biaxial_strain": {"(0 0 1)": {"HSE06": 52, "DD-r²SCAN": 49, "r²SCAN": 52, "HSEsol": 49}, "(0 1 0)": {"HSE06": 64, "DD-r²SCAN": 61, "r²SCAN": 63, "HSEsol": 61}, "(1 0 0)": {"HSE06": 60, "DD-r²SCAN": 56, "r²SCAN": 61, "HSEsol": 58}}, "meV_per_%_of_strain_under_uniaxial_stress": {"[1 1 0]": {"HSE06": 13, "DD-r²SCAN": 11, "r²SCAN": 13, "HSEsol": 12}, "[1 -1 0]": {"HSE06": 22, "DD-r²SCAN": 22, "r²SCAN": 22, "HSEsol": 21}, "[1 0 -1]": {"HSE06": 18, "DD-r²SCAN": 17, "r²SCAN": 19, "HSEsol": 18}, "[1 0 1]": {"HSE06": 25, "DD-r²SCAN": 25, "r²SCAN": 24, "HSEsol": 24}, "[0 1 -1]": {"HSE06": 23, "DD-r²SCAN": 22, "r²SCAN": 25, "HSEsol": 23}, "[0 1 1]": {"HSE06": 17, "DD-r²SCAN": 17, "r²SCAN": 16, "HSEsol": 17}}}}], "levels": [{"transition": "(+1/0)", "above_the_valence_band_eV": {"HSE06": 0.4, "DD-r²SCAN": 0.9, "HSEsol": 0.32}, "growth_of_its_distance_from_the_valence_band_meV_per_GPa": {"HSE06": -9, "DD-r²SCAN": -10, "HSEsol": -7}, "growth_of_its_distance_from_the_conduction_band_meV_per_GPa": {"HSE06": 46, "DD-r²SCAN": 46, "HSEsol": 41}}], "agreement_of_the_methods": "Each of the defect's volumes and slopes has 3 to 4 methods. Of the 19 that aren't close to zero, they agree on every sign, and their range is a median 13% of the largest size. They agree on the order of the charges' volumes.", "series_in_HSE06": {"hydrostatic_pressure": {"volume_change_%": [-1.5, 0.0, 1.5], "pressure_GPa": [2.66, 0.0, -2.47], "band_gap_eV": [2.734, 2.637, 2.543], "charge_+1": {"change_in_formation_energy_meV": [-69, 0, 61], "the_same_at_the_conduction_band_meV": [28, 0, -34], "mean_distance_from_Zr_to_its_6_nearest_O_Å": [2.106, 2.113, 2.12], "mean_distance_from_Mg_to_its_6_nearest_O_Å": [2.133, 2.15, 2.166]}, "charge_0": {"change_in_formation_energy_meV": [-90, 0, 83], "mean_distance_from_Zr_to_its_6_nearest_O_Å": [2.107, 2.114, 2.121], "mean_distance_from_Mg_to_its_6_nearest_O_Å": [2.148, 2.164, 2.181]}, "(+1/0)_above_the_valence_band_eV": [0.382, 0.403, 0.425]}, "biaxial_strain_on_(0 0 1)_unless_another_is_named": {"strain_%": [-2.0, -1.0, 0.0, 1.0, 2.0], "stress_GPa": [-5.54, -2.7, 0.0, 2.56, 4.99], "volume_change_per_unit_strain": 1.02, "band_gap_eV": [2.72, 2.685, 2.637, 2.558, 2.467], "rise_of_the_valence_top_beyond_its_mean_slope_meV": [38, 15, 0, 13, 33], "charge_+1": {"plane": ["(0 1 0)", "(0 1 0)", null, "(0 0 1)", "(0 0 1)"], "change_in_formation_energy_meV": [-176, -84, 0, 22, 43], "the_same_at_the_conduction_band_meV": [-93, -36, 0, -58, -128], "mean_distance_from_Zr_to_its_6_nearest_O_Å": [2.102, 2.107, 2.113, 2.118, 2.122], "mean_distance_from_Mg_to_its_6_nearest_O_Å": [2.13, 2.139, 2.15, 2.159, 2.168]}, "charge_0": {"plane": ["(0 1 0)", "(0 1 0)", null, "(0 0 1)", "(0 0 1)"], "change_in_formation_energy_meV": [-137, -66, 0, 49, 90], "mean_distance_from_Zr_to_its_6_nearest_O_Å": [2.103, 2.109, 2.114, 2.119, 2.123], "mean_distance_from_Mg_to_its_6_nearest_O_Å": [2.146, 2.155, 2.164, 2.178, 2.192]}, "(+1/0)_above_the_valence_band_eV": [0.442, 0.42, 0.403, 0.43, 0.451]}, "uniaxial_stress_along_[1 1 0]_unless_another_is_named": {"strain_%": [-1.0, 0.0, 1.0], "stress_GPa": [-1.81, 0.0, 1.74], "volume_change_per_unit_strain": 0.35, "band_gap_eV": [2.654, 2.637, 2.612], "rise_of_the_valence_top_beyond_its_mean_slope_meV": [5, 0, 3], "charge_+1": {"direction": ["[1 0 -1]", null, "[0 1 1]"], "change_in_formation_energy_meV": [-37, 0, 0], "the_same_at_the_conduction_band_meV": [-21, 0, -25], "mean_distance_from_Zr_to_its_6_nearest_O_Å": [2.111, 2.113, 2.116], "mean_distance_from_Mg_to_its_6_nearest_O_Å": [2.146, 2.15, 2.154]}, "charge_0": {"direction": ["[1 0 1]", null, "[1 1 0]"], "change_in_formation_energy_meV": [-26, 0, 13], "mean_distance_from_Zr_to_its_6_nearest_O_Å": [2.112, 2.114, 2.116], "mean_distance_from_Mg_to_its_6_nearest_O_Å": [2.162, 2.164, 2.168]}, "(+1/0)_above_the_valence_band_eV": [0.414, 0.403, 0.416]}}, "run_times": ["HSE06 relaxation and search for lower states of the perfect supercell, in the DFT code (160 atoms): 33 s on one H200.", "HSE06 relaxation and search for lower states, in the DFT code, 2 runs (160 atoms): 34 to 48 s each on one H100.", "HSE06 relaxations and searches for lower states under strain of the perfect supercell, in the DFT code (160 atoms): 53 s on one H100.", "HSE06 relaxations and searches for lower states under strain of the perfect supercell, in the DFT code, 6 runs (160 atoms): 56 to 116 s each on one H200.", "HSE06 relaxations and searches for lower states under strain, in the DFT code, 2 runs (160 atoms): 223 to 327 s each on one H100.", "DD-r²SCAN relaxation and search for lower states of the perfect supercell, in the DFT code (160 atoms): 50 s on one H100.", "DD-r²SCAN relaxation and search for lower states, in the DFT code, 2 runs (160 atoms): 52 to 73 s each on one H100.", "r²SCAN relaxation and search for lower states of the perfect supercell, in the DFT code (160 atoms): 91 s on 16 vCPUs (AMD EPYC).", "r²SCAN relaxation and search for lower states, in the DFT code, 2 runs (160 atoms): 214 to 361 s each on 16 vCPUs (Intel Xeon 6975P-C).", "HSEsol relaxation and search for lower states of the perfect supercell, in the DFT code (160 atoms): 105 s on one H200.", "HSEsol relaxation and search for lower states, in the DFT code, 2 runs (160 atoms): 48 to 63 s each on one H100."]}